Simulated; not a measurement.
{"title": "S dissolved in W, between its sites and at its vacancies", "series": ["Light impurities in W, at vacancies", "Light impurities in W, between the sites", "S in elemental metals, at vacancies", "S in elemental metals, between the sites"], "method": "Plane-wave PAW DFT in VASP 6.6.1, in a neutral periodic cell of the ideal crystal, of fixed size, with no spin–orbit coupling. The supercells have no spin, though PBEsol tested the guest's main structures for a moment. The learned potentials PET-OMat-S 1.0 and PET-MAD-S 1.6 proposed structures and shaped the optimiser's steps, and give none of the values. r²SCAN relaxed them with quicker settings: a coarse 2×2×2 k-mesh, a smearing of 0.2 eV, a cutoff of 400 eV, and softer PAW datasets, some with fewer semicore shells. Those also gave the guest's force constants, by central differences with the host held still. Its final energies are single points at 500 eV, with the recommended or harder datasets, on a 5×5×5 mesh in the coarse mesh's density (Harris's energy), extrapolated from a smearing of 0.1 eV to none. For those each structure was given any symmetry that it had within 0.1 Å, and stretched to those datasets' lattice, which was relaxed at 800 eV. r²SCAN+rVV10, PBEsol and RPBE gave single points at those structures on the coarse mesh, stretched to each one's own lattice (for r²SCAN+rVV10 only to first order, by the pressure), and take r²SCAN's correction for the mesh and its force constants. Each relaxed its own gases and elements.", "search": "Each potential relaxed the guest from starts all over the crystal and within 2.8 Å of each vacancy, and shook the lowest forms. r²SCAN screened the unlike low ones by single points, and relaxed the likeliest. A lower form can be missed, and the guest meets no other defect or guest. Twenty random cases were searched again, harder and from another seed but with the same potentials. They gave no lower interstitial, and one trap that was 0.04 eV lower. ", "definitions": "A solution energy is that of putting one guest atom in the crystal, in the lowest form found, and is positive where that costs energy. It's static unless it has the zero-point energies, of the guest and the gas alone. At a vacancy the guest may take the empty site or lie beside it, and the removed atom joins the host. A binding energy is that gained when an interstitial guest meets a vacancy that is already there. A solubility is the guests per host atom in equilibrium with 1 bar of each named gas, for an ideal gas and guests that don't meet. Above about −2 it only says how far the guest's activity must fall for the solution to be dilute, and any compound that the guest forms with the host would cap it. Values at a temperature count the guest's own harmonic vibrations and its equivalent places, but not the host's vibrations, expansion, melting or changes of phase, which can be worth a decade or two. A relaxation volume is the defect's swelling of the crystal at a fixed shape: the rise in the cell's pressure times its volume, over the bulk modulus for an even scaling of the perfect crystal. A free crystal's can differ much where the crystal is anisotropic or its atoms shift under pressure, and a small one even in sign. The strain energy is roughly what the even swelling would release, and hasn't been taken off.", "known_errors": "We found no sound measurement for this sort of guest and host, so these values are unchecked. In tests, a still finer mesh moved solution and binding energies by up to 0.07 eV (6%) in eight cases, harder datasets at 600 eV by up to 0.04 eV (1%) in six, and a self-consistent density moved five solution energies by up to 0.03 eV (1%). Seventeen metals' vacancies were within 3% of a second program's. The fine mesh's own correction can be 0.6 eV (20 to 60%), so the other methods, which borrow it, aren't wholly independent. The cell's size wasn't tested. Relaxation volumes come from the coarse mesh, and were up to 12% off for five interstitials, and probably about 20% for copper's vacancy, though one doubtful test gave 50%.", "host": {"name": "W", "structure": "body-centred cubic", "space_group": "Im-3m (229)", "r²SCAN lattice constants, Å": [3.173, 3.173, 3.173], "r²SCAN bulk modulus, under a uniform stretch with no relaxation, GPa": 321, "supercell": "108 sites, about 13 Å or more from their images"}, "forms": {"as an interstitial": {"solution energy, eV": {"from S₂ gas": {"static": {"r²SCAN": 5.49, "r²SCAN+rVV10": 5.4, "PBEsol": 4.86, "RPBE": 5.4}, "with zero-point energies": {"r²SCAN": 5.55, "r²SCAN+rVV10": 5.46, "PBEsol": 4.92, "RPBE": 5.46}}, "from H₂S, leaving H₂": {"static": {"r²SCAN": 6.31, "r²SCAN+rVV10": 6.21, "PBEsol": 5.83, "RPBE": 6.17}, "with zero-point energies": {"r²SCAN": 6.26, "r²SCAN+rVV10": 6.16, "PBEsol": 5.78, "RPBE": 6.12}}}, "agreement": "r²SCAN, r²SCAN+rVV10, PBEsol and RPBE put the static solution energy from S₂ gas from 4.86 to 5.49 eV, a spread of 11% of r²SCAN's value.", "log₁₀ of the solubility in this form": {"under S₂": {"100 °C": {"r²SCAN": -79.6, "r²SCAN+rVV10": -78.3, "PBEsol": -71.1, "RPBE": -78.4}, "400 °C": {"r²SCAN": -46.3, "r²SCAN+rVV10": -45.6, "PBEsol": -41.6, "RPBE": -45.6}, "800 °C": {"r²SCAN": -30.8, "r²SCAN+rVV10": -30.3, "PBEsol": -27.8, "RPBE": -30.4}}, "under H₂S and H₂": {"100 °C": {"r²SCAN": -87.5, "r²SCAN+rVV10": -86.2, "PBEsol": -81.0, "RPBE": -85.7}, "400 °C": {"r²SCAN": -49.6, "r²SCAN+rVV10": -48.9, "PBEsol": -46.0, "RPBE": -48.6}, "800 °C": {"r²SCAN": -32.0, "r²SCAN+rVV10": -31.5, "PBEsol": -29.7, "RPBE": -31.3}}}, "r²SCAN's lowest form": {"form": "The guest lies 1.59 Å from the nearest site, which is one of W.", "guest's nearest atoms' distances, Å": {"W": [2.12, 2.12, 2.31, 2.31, 2.31, 2.31]}, "guest's Bader charge, e": -1.34, "guest's Bader volume, Å³": 12.7, "quanta of the guest's vibrations, meV": [45, 45, 82], "relaxation volume, Å³": 18.3, "strain energy of the fixed cell, eV": 0.19, "atoms around the guest (x y z from it, Å)": "W 0.00 0.00 -2.12; W 0.00 0.00 2.12; W 1.63 -1.63 0.00; W -1.63 1.63 0.00; W -1.63 -1.63 0.00; W 1.63 1.63 0.00; W 3.18 0.00 1.62; W 0.00 3.18 1.62"}}, "at a vacancy": {"lone vacancy's formation energy, eV": {"r²SCAN": 3.56, "r²SCAN+rVV10": 3.71, "PBEsol": 3.41, "RPBE": 3.23}, "solution energy, with the making of the vacancy, eV": {"from S₂ gas": {"static": {"r²SCAN": 2.06, "r²SCAN+rVV10": 1.88, "PBEsol": 1.24, "RPBE": 2.02}, "with zero-point energies": {"r²SCAN": 2.07, "r²SCAN+rVV10": 1.89, "PBEsol": 1.25, "RPBE": 2.03}}, "from H₂S, leaving H₂": {"static": {"r²SCAN": 2.88, "r²SCAN+rVV10": 2.69, "PBEsol": 2.2, "RPBE": 2.79}, "with zero-point energies": {"r²SCAN": 2.77, "r²SCAN+rVV10": 2.59, "PBEsol": 2.1, "RPBE": 2.7}}}, "binding energy, eV": {"static": {"r²SCAN": 7.0, "r²SCAN+rVV10": 7.23, "PBEsol": 7.04, "RPBE": 6.61}, "with zero-point energies": {"r²SCAN": 7.05, "r²SCAN+rVV10": 7.28, "PBEsol": 7.09, "RPBE": 6.66}}, "agreement": "r²SCAN, r²SCAN+rVV10, PBEsol and RPBE put the static binding energy from 6.61 to 7.23 eV, a spread of 9% of r²SCAN's value.", "log₁₀ of the vacancies per host atom that would trap half of the guests": {"100 °C": {"r²SCAN": -96.0, "r²SCAN+rVV10": -99.2, "PBEsol": -96.6, "RPBE": -90.7}, "400 °C": {"r²SCAN": -53.8, "r²SCAN+rVV10": -55.5, "PBEsol": -54.1, "RPBE": -50.9}, "800 °C": {"r²SCAN": -34.3, "r²SCAN+rVV10": -35.3, "PBEsol": -34.4, "RPBE": -32.4}}, "log₁₀ of the solubility in this form, with vacancies in equilibrium": {"under S₂": {"100 °C": {"r²SCAN": -31.7, "r²SCAN+rVV10": -29.3, "PBEsol": -20.6, "RPBE": -31.2}, "400 °C": {"r²SCAN": -19.2, "r²SCAN+rVV10": -17.8, "PBEsol": -13.0, "RPBE": -18.9}, "800 °C": {"r²SCAN": -13.3, "r²SCAN+rVV10": -12.4, "PBEsol": -9.4, "RPBE": -13.1}}, "under H₂S and H₂": {"100 °C": {"r²SCAN": -39.6, "r²SCAN+rVV10": -37.2, "PBEsol": -30.5, "RPBE": -38.6}, "400 °C": {"r²SCAN": -22.5, "r²SCAN+rVV10": -21.2, "PBEsol": -17.5, "RPBE": -21.9}, "800 °C": {"r²SCAN": -14.4, "r²SCAN+rVV10": -13.6, "PBEsol": -11.3, "RPBE": -14.1}}}, "in r²SCAN": {"form": "The guest is on a site of W, 0.48 Å from its centre.", "guest's nearest atoms' distances, Å": {"W": [2.49, 2.49, 2.49, 2.49, 2.75, 3.05, 3.05, 3.05, 3.05]}, "guest's Bader charge, e": -0.96, "guest's Bader volume, Å³": 15.5, "quanta of the guest's vibrations, meV": [23, 25, 25], "relaxation volume, Å³": -1.2, "strain energy of the fixed cell, eV": 0.0, "atoms around the guest (x y z from it, Å)": "W -1.10 -1.58 -1.58; W -1.10 1.58 1.58; W -1.10 -1.58 1.58; W -1.10 1.58 -1.58; W -2.75 0.00 0.00; W 2.06 -1.59 1.59; W 2.06 1.59 -1.59; W 2.06 -1.59 -1.59; W 2.06 1.59 1.59; W 0.50 -3.21 0.00; W 0.50 0.00 3.21; W 0.50 0.00 -3.21; W 0.50 3.21 0.00"}}}, "run_times": ["a perfect crystal, relaxed in r²SCAN in VASP, 3 runs (1 atoms): 56 to 120 s each on 32 vCPUs (AMD EPYC).", "a perfect crystal, relaxed in PBEsol in VASP, 2 runs (1 atoms): 42 to 55 s each on 32 vCPUs (AMD EPYC).", "a perfect crystal, relaxed in RPBE in VASP, 2 runs (1 atoms): 82 to 168 s each on 32 vCPUs (AMD EPYC, Intel Xeon).", "a perfect crystal, relaxed in r²SCAN+rVV10 in VASP, 2 runs (1 atoms): 68 to 73 s each on 32 vCPUs (AMD EPYC).", "a reference gas, relaxed in r²SCAN in VASP, with its vibrations, 3 runs (2 to 3 atoms): 197 to 384 s each on 16 vCPUs (AMD EPYC).", "a reference gas, relaxed in PBEsol in VASP, with its vibrations, 3 runs (2 to 3 atoms): 159 to 232 s each on 16 vCPUs (AMD EPYC).", "a reference gas, relaxed in RPBE in VASP, with its vibrations, 3 runs (2 to 3 atoms): 90 to 222 s each on 16 vCPUs (AMD EPYC, Intel Xeon).", "a reference gas, relaxed in r²SCAN+rVV10 in VASP, with its vibrations, 3 runs (2 to 3 atoms): 550 to 1,131 s each on 16 vCPUs (AMD EPYC, Intel Xeon).", "single points in r²SCAN and r²SCAN+rVV10 in VASP, with Bader charges by critic2, and r²SCAN's levels on the fine mesh, 5 runs (107 to 109 atoms): 2,873 to 9,033 s each on 32 vCPUs (AMD EPYC, Intel Xeon).", "a PBEsol single point in VASP, on the coarse mesh, 5 runs (107 to 109 atoms): 906 to 1,577 s each on 16 vCPUs (AMD EPYC, Intel Xeon).", "a RPBE single point in VASP, on the coarse mesh, 5 runs (107 to 109 atoms): 1,051 to 1,468 s each on 16 vCPUs (AMD EPYC, Intel Xeon).", "a search for forms and paths with the learned potential PET-OMat-S 1.0, which only proposes structures (109 atoms): 283 s on 8 vCPUs (Intel Xeon).", "a search for forms and paths with the learned potential PET-MAD-S 1.6, which only proposes structures (109 atoms): 434 s on 8 vCPUs (AMD EPYC).", "the choice of the next runs, with any further paths from the learned potential PET-OMat-S 1.0, 4 runs: 2 to 3 s each on 4 vCPUs (AMD EPYC, Intel Xeon).", "a r²SCAN single point in VASP, to screen a proposed structure, 6 runs (107 to 109 atoms): 1,331 to 2,123 s each on 16 vCPUs (AMD EPYC).", "a r²SCAN relaxation in VASP, with the guest's force constants, 3 runs (108 to 109 atoms): 4,211 to 10,530 s each on 32 vCPUs (AMD EPYC, Intel Xeon).", "a r²SCAN search for a saddle in VASP, with the guest's force constants and a descent to its ends (109 atoms): 6,800 s on 32 vCPUs (AMD EPYC).", "a r²SCAN search for a saddle in VASP, from an elastic band, with the guest's force constants and a descent to its ends (109 atoms): 13,386 s on 32 vCPUs (AMD EPYC).", "PBEsol single points in VASP, with and without spin, 3 runs (108 to 109 atoms): 2,436 to 3,560 s each on 16 vCPUs (AMD EPYC).", "a search for single sites' forms with the learned potential PET-MAD-S 1.6, which only proposes structures (107 atoms): 116 s on 4 vCPUs (AMD EPYC).", "a search for single sites' forms with the learned potential PET-OMat-S 1.0, which only proposes structures (107 atoms): 89 s on 4 vCPUs (AMD EPYC).", "a r²SCAN relaxation in VASP (107 atoms): 1,714 s on 32 vCPUs (AMD EPYC).", "a search for the guest's forms at a vacancy with the learned potential PET-OMat-S 1.0, which only proposes structures (108 atoms): 164 s on 8 vCPUs (AMD EPYC).", "a search for the guest's forms at a vacancy with the learned potential PET-MAD-S 1.6, which only proposes structures (108 atoms): 183 s on 8 vCPUs (AMD EPYC)."]}